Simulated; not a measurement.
{"series": "Diffusion of Cr in place of Al, with one Al vacancy, along grain boundaries of CoAl (CsCl type)", "what_changes": "the boundary", "about": "These values are gathered from the members' own records, and the series may have further members that aren't given here. A pair of members is compared in the methods that have both. The methods disagree on it if two put it in opposite orders, each by more than any stated margin, and it's otherwise too close to tell if one is within that margin. Signs are counted likewise. A percentage is null where the mean size is within the margin. Agreement between methods doesn't show that they're right.", "quantities": [{"quantity": "migration barrier in the easiest direction, in eV", "methods_and_checks": ["Each migration barrier counts from the lowest state in its own cell, so a boundary that binds the mover can have a higher one than the crystal and still carry more. A migration barrier leaves out the cost of forming the defect. Antisites weren't sought beside a guest, while one of the host's own defects stands for any small group that was found with that atom less or more. Too few measurements could be compared to pass or fail our migration barriers in conducting compounds. The mean error of r²SCAN was 1.56 eV for 3 loosely measured activation energies of guests in films of TiN (205% of their size, with all of ours too high). Such measurements disagree widely, and a film may have open gaps between its grains."], "members": [{"member": "Σ3 (112)[1-10] symmetric tilt boundary"}, {"member": "Σ5 (310)[001] symmetric tilt boundary"}]}, {"quantity": "segregation energy of the lowest state, in eV (negative where it's bound)", "methods_and_checks": ["Each migration barrier counts from the lowest state in its own cell, so a boundary that binds the mover can have a higher one than the crystal and still carry more. A migration barrier leaves out the cost of forming the defect. Antisites weren't sought beside a guest, while one of the host's own defects stands for any small group that was found with that atom less or more. Too few measurements could be compared to pass or fail our migration barriers in conducting compounds. The mean error of r²SCAN was 1.56 eV for 3 loosely measured activation energies of guests in films of TiN (205% of their size, with all of ours too high). Such measurements disagree widely, and a film may have open gaps between its grains. "], "members": [{"member": "Σ3 (112)[1-10] symmetric tilt boundary"}, {"member": "Σ5 (310)[001] symmetric tilt boundary"}]}, {"quantity": "migration barrier in the easiest direction less the perfect crystal's, in eV", "methods_and_checks": ["Each migration barrier counts from the lowest state in its own cell, so a boundary that binds the mover can have a higher one than the crystal and still carry more. A migration barrier leaves out the cost of forming the defect. Antisites weren't sought beside a guest, while one of the host's own defects stands for any small group that was found with that atom less or more. Too few measurements could be compared to pass or fail our migration barriers in conducting compounds. The mean error of r²SCAN was 1.56 eV for 3 loosely measured activation energies of guests in films of TiN (205% of their size, with all of ours too high). Such measurements disagree widely, and a film may have open gaps between its grains."], "members": [{"member": "Σ3 (112)[1-10] symmetric tilt boundary"}, {"member": "Σ5 (310)[001] symmetric tilt boundary"}]}, {"quantity": "activation energy of that mover's dilute flux in the easiest direction less the perfect crystal's, in eV (with the segregation energy counted)", "methods_and_checks": ["Each migration barrier counts from the lowest state in its own cell, so a boundary that binds the mover can have a higher one than the crystal and still carry more. A migration barrier leaves out the cost of forming the defect. Antisites weren't sought beside a guest, while one of the host's own defects stands for any small group that was found with that atom less or more. Too few measurements could be compared to pass or fail our migration barriers in conducting compounds. The mean error of r²SCAN was 1.56 eV for 3 loosely measured activation energies of guests in films of TiN (205% of their size, with all of ours too high). Such measurements disagree widely, and a film may have open gaps between its grains. "], "members": [{"member": "Σ3 (112)[1-10] symmetric tilt boundary"}, {"member": "Σ5 (310)[001] symmetric tilt boundary"}]}]}